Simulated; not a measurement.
{"material": "Pm-3m MgPd(110) on I-42d AgInTe₂(110)", "family": "metals on semiconductors and insulators", "design": {"substrate": "AgInTe2", "film": "MgPd", "fit": 1}, "method": "One abrupt interface between two stoichiometric slabs in vacuum, at 0 K, with the film strained to the substrate. Indices are on the axes of each space group's standard setting. Each crystal was relaxed beforehand in r²SCAN+rVV10 in VASP. The learned potential PET-MAD ranked its faces and endings, and with D3 chose the arrangement, and but for magnetic metals and some other magnets set the film's thinning and inner displacements and each slab's far face, which DFT holds as they are. r²SCAN+rVV10 in our DFT code (PAW, 480 eV, dipole correction) relaxed up to 6 Å on each side of the interface, and the same atoms of each slab alone, for up to three pairs of endings. The values are those of the pair with the highest work of separation less the cost of its two cuts, which is the potential's less what the bare slabs gain in DFT. Band edges are those of the unstrained bulk crystals in HSE06, plus any spin–orbit shift from r²SCAN in VASP, lined up by the atoms' potentials in each slab's middle, and followed to the interface along any field there.", "check_against_measurements": {"summary": "The barriers were compared with published measurements on 249 pairs, whatever face was measured and with a pair's two barriers related by its measured gap, and were 0.45 eV off for electrons and 0.53 for holes (root mean square), with the largest misses on wide gaps. Their differences between two substrates under one metal beat predicting none, though for electrons only narrowly without the gaps of over 5 eV, but those between two metals on one substrate didn't: they were 0.44 eV off against 0.38, though 70% of those measured at 0.2 eV or more had the right sign. The works were compared with those of 62 pairs, mostly from liquid drops on ceramics or glass and then raised by 28% (the median by which the solid metals' calculated surface energies exceed their liquids' measured surface tensions), and were 0.76 J/m² too high on average, most of all on nitrides, SiC and diamond, and their differences were worse than predicting none (1.04 against 0.54 J/m²). The dipole is unchecked. Where two metals' barriers were calculated to differ by 0.65 eV or more, the measured difference was typically a third of that, so a ranking of metals is the calculation's, and may not hold in real contacts. The 25 electron barriers that were calculated at 0.6 eV or less, with 1.5 eV or more for holes, were 0.5 eV too low on average. About a fifth of the library was added after this comparison: most of its magnets, ordered alloys and semimetals, every crystal of over 24 atoms, and those with Pr, Nd or a noble gas. Eleven electron barriers with those metals, seven of them Cr's, were then 0.77 eV off, or 0.43 without Cr on BN, which was 2.2 eV too low. Three more were stopped unfinished.", "properties": {"electron barrier": {"bar": "missed, with an error in a change of substrate of 0.63 eV, against a bar of 0.40 and 1.31 for predicting no change", "least_change_taken_as_resolved": "0.65 eV"}, "hole barrier": {"bar": "missed, with an error in a change of substrate of 0.80 eV, against a bar of 0.40 and 1.71 for predicting no change", "least_change_taken_as_resolved": "0.8 eV"}}, "failed": {"a barrier's change between two metals on one substrate": "an error of 0.44 eV, against a bar of 0.40 and 0.38 for predicting no change", "work of separation": "an error in a change of 1.04 J/m², against a bar of 0.45 and 0.54 for predicting no change"}}, "known_limit": "Against measurements of liquid metals on crystals with a gap, this method's works of separation did worse than predicting no change. They are those of ideal, clean faces, and can be many times the measured ones, above all on diamond, SiC and nitrides. Our DFT code often warns that a k-mesh, which is shifted off Γ, lacks the crystal's symmetry. For 107 bulk crystals with that warning, the HSE06 gaps were within 0.1 eV of VASP's. Its effect on the slabs is untested.", "warnings": ["Nothing tests how far the two crystals would react in time, or whether this interface could be grown. Other faces, endings or oxygen contents can give very different values."], "caution": "Some of these results are doubtful; see the notes after them.", "substrate": {"formula": "AgInTe2", "space_group": "I-42d", "lattice_lengths_A": [6.496, 6.496, 12.691], "face": "(110)", "cells_in_the_ending": 1, "outer_planes_before_relaxing": "AgInTe₂, AgInTe₂ at 2.3 Å", "on_the_relaxed_bare_face": "each element's outermost atom lies at a depth of 0.0 Å for Te, 1.2 Å for In and 1.2 Å for Ag", "hse06_gap_eV": 0.8, "r2scan_rvv10_gap_without_spin_orbit_coupling_eV": 0.55, "spin_orbit_coupling_included": true, "bare_ionisation_energy_eV": 5.24, "bare_electron_affinity_eV": 4.44}, "film": {"formula": "MgPd", "space_group": "Pm-3m", "lattice_lengths_A": [3.142, 3.142, 3.142], "face": "(110)", "cells_in_the_ending": 1, "outer_planes_before_relaxing": "MgPd, MgPd at 2.2 Å", "on_the_relaxed_bare_face": "each element's outermost atom lies at a depth of 0.0 Å for Mg and 0.2 Å for Pd", "note": "The lattice lengths are the unstrained crystal's, and the bare levels the strained film's.", "bare_work_function_eV": 4.1}, "fit": "4 cells of MgPd(110) on 1 of AgInTe₂(110), with [1-1-2] along [1-11], in 58.3 Å² and 88 atoms; the film is strained by +3.4% and +1.0% in the plane and −1.2% along its normal", "values": {"electron_barrier_eV": 0.13, "hole_barrier_eV": 0.67, "work_of_separation_J_per_m2": 1.22, "shortest_distance_across_A": 2.6, "interface_dipole_eV": -0.47}, "standard_errors": {"electron_barrier_eV": 0.2, "hole_barrier_eV": 0.2, "interface_dipole_eV": 0.2}, "definitions": {"electron_barrier_eV": "The substrate's conduction edge less the Fermi level.", "hole_barrier_eV": "The Fermi level less the substrate's valence edge.", "work_of_separation_J_per_m2": "The energy to part the interface into two relaxed slabs, with the film still strained.", "shortest_distance_across_A": "The shortest distance between an atom of the substrate and one of the film.", "interface_dipole_eV": "How far joining raises the film's levels against the substrate's, from where a common vacuum level puts them.", "standard_errors": "Rough allowances for tied endings, a field in a slab, charge in r²SCAN's bands or a semimetal's gap on the k-mesh. They aren't statistical, and leave out the method's own error."}, "search": ["the learned potential PET-MAD, with D3's dispersion, relaxed 32 placings, and has a work of separation of 1.33 J/m² for this one", "AgInTe₂ ends, before relaxing and in one cell of its face, in AgInTe₂, AgInTe₂ at 2.3 Å", "MgPd ends, before relaxing and in one cell of its face, in MgPd, MgPd at 2.2 Å"], "other_endings": [], "bonding": "shortest distance across 2.60 Å (Pd–In, the film's atom first); contacts within 1.17 times their covalent radii and 0.7 Å of both atoms' shortest: Pd–In 3.4 per nm² at 2.60–3.01 Å, Mg–Ag 1.7 per nm² at 2.76 Å, Pd–Ag 3.4 per nm² at 2.82–2.83 Å, Mg–Te 6.9 per nm² at 2.84–3.01 Å, Pd–Te 3.4 per nm² at 2.94–3.01 Å, Mg–In 1.7 per nm² at 3.02 Å", "structure": {"cell_A": [[7.834, 0.0, 0.0], [-2.446, 7.442, 0.0], [0.0, 0.0, 48.0]], "symbols": "Te Ag In Te Te Ag In Te Te Ag In Te Te Ag In Te Te Ag In Te Te Ag In Te Te Ag In Te Te Ag In Te Te Ag In Te Te Ag In Te Mg Pd Mg Pd Mg Pd Mg Pd Mg Pd Mg Pd Mg Pd Mg Pd Mg Pd Mg Pd Mg Pd Mg Pd Mg Pd Mg Pd Mg Pd Mg Pd Mg Pd Mg Pd Mg Pd Mg Pd Mg Pd Mg Pd Mg Pd Mg Pd", "substrate_atoms": 40, "positions_from_the_learned_potential_A": [[3.86, 2.85, 7.27], [3.36, 0.16, 8.02], [6.21, 4.16, 7.97], [-1.25, 6.55, 6.77], [2.86, 6.51, 9.6], [-2.17, 7.15, 9.29], [2.59, 3.72, 9.59], [0.02, 2.61, 9.6], [-1.17, 6.5, 11.82], [-1.22, 3.72, 11.84], [3.92, 0.0, 11.84], [3.99, 2.81, 11.86], [0.07, 2.81, 14.12], [2.69, 3.72, 14.14], [0.0, 0.0, 14.14], [2.74, 6.5, 14.16], [3.97, 2.77, 16.42], [3.92, 0.0, 16.44], [-1.22, 3.72, 16.44], [-1.15, 6.53, 16.46], [2.77, 6.53, 18.71], [0.0, 0.0, 18.73], [2.69, 3.72, 18.73], [0.05, 2.77, 18.75], [-1.17, 6.5, 21.01], [-1.22, 3.72, 21.03], [3.92, 0.0, 21.03], [3.99, 2.81, 21.05], [0.07, 2.81, 23.31], [2.69, 3.72, 23.33], [0.0, 0.0, 23.33], [2.74, 6.5, 23.35], [3.93, 2.76, 25.58], [3.83, 0.0, 25.55], [6.54, 3.71, 25.56], [-1.22, 6.51, 25.72], [2.59, 6.46, 27.88], [5.37, 7.32, 28.05], [3.11, 3.6, 28.13], [0.07, 2.73, 27.85], [3.04, 4.14, 41.23], [0.41, 3.21, 41.04], [1.69, 2.28, 38.97], [1.75, 5.07, 39.0], [3.04, 4.14, 36.81], [0.41, 3.21, 36.81], [1.69, 2.29, 34.62], [1.75, 5.09, 34.65], [3.0, 4.17, 32.49], [0.4, 3.29, 32.42], [1.68, 2.21, 30.34], [1.73, 5.08, 30.3], [5.61, 2.28, 41.23], [2.98, 1.35, 41.04], [4.26, 0.42, 38.97], [4.32, 3.21, 39.0], [5.61, 2.28, 36.81], [2.98, 1.35, 36.81], [4.27, 0.42, 34.64], [4.32, 3.2, 34.64], [5.65, 2.27, 32.48], [3.01, 1.32, 32.48], [4.21, 0.46, 30.18], [4.28, 3.19, 30.44], [0.47, 6.0, 41.23], [5.67, 5.07, 41.04], [-0.88, 4.14, 38.97], [-0.82, 6.93, 39.0], [0.47, 6.0, 36.81], [5.67, 5.07, 36.81], [-0.88, 4.15, 34.63], [-0.82, 6.93, 34.63], [0.48, 6.01, 32.46], [5.66, 5.03, 32.42], [-0.95, 4.17, 30.12], [-0.84, 6.92, 30.4], [0.34, 0.42, 41.23], [3.1, 6.93, 41.04], [4.39, 6.0, 38.97], [6.89, 1.35, 39.0], [0.34, 0.42, 36.81], [3.1, 6.93, 36.81], [4.39, 6.0, 34.62], [6.91, 1.36, 34.65], [0.33, 0.42, 32.46], [3.11, 6.97, 32.44], [4.37, 5.97, 30.24], [6.92, 1.35, 30.3]], "relaxed_positions_A": [[3.86, 2.85, 7.27], [3.36, 0.16, 8.02], [6.21, 4.16, 7.97], [-1.25, 6.55, 6.77], [2.86, 6.51, 9.6], [-2.17, 7.15, 9.29], [2.59, 3.72, 9.59], [0.02, 2.61, 9.6], [-1.17, 6.5, 11.82], [-1.22, 3.72, 11.84], [3.92, 0.0, 11.84], [3.99, 2.81, 11.86], [0.07, 2.81, 14.12], [2.69, 3.72, 14.14], [0.0, 0.0, 14.14], [2.74, 6.5, 14.16], [3.97, 2.77, 16.42], [3.92, 0.0, 16.44], [-1.22, 3.72, 16.44], [-1.15, 6.53, 16.46], [2.77, 6.53, 18.71], [0.0, 0.0, 18.73], [2.69, 3.72, 18.73], [0.05, 2.77, 18.75], [-1.17, 6.5, 21.01], [-1.22, 3.72, 21.03], [3.92, 0.0, 21.03], [3.99, 2.81, 21.05], [0.07, 2.81, 23.31], [2.69, 3.72, 23.33], [0.0, 0.0, 23.33], [2.74, 6.5, 23.35], [3.93, 2.75, 25.56], [3.84, -0.01, 25.56], [6.54, 3.7, 25.58], [-1.22, 6.52, 25.7], [2.59, 6.44, 27.89], [5.41, 7.31, 28.09], [3.18, 3.6, 28.14], [0.1, 2.73, 27.84], [3.04, 4.16, 41.24], [0.41, 3.23, 41.05], [1.7, 2.3, 38.98], [1.76, 5.09, 39.01], [3.04, 4.16, 36.82], [0.41, 3.23, 36.82], [1.69, 2.3, 34.62], [1.75, 5.1, 34.68], [3.01, 4.17, 32.5], [0.39, 3.27, 32.41], [1.68, 2.2, 30.35], [1.71, 5.05, 30.33], [5.61, 2.3, 41.24], [2.98, 1.37, 41.05], [4.27, 0.44, 38.98], [4.33, 3.23, 39.01], [5.61, 2.3, 36.82], [2.98, 1.37, 36.82], [4.27, 0.43, 34.65], [4.32, 3.22, 34.65], [5.64, 2.27, 32.49], [3.01, 1.32, 32.49], [4.22, 0.46, 30.19], [4.28, 3.18, 30.46], [0.47, 6.02, 41.24], [5.67, 5.09, 41.05], [-0.87, 4.16, 38.98], [-0.81, 6.95, 39.01], [0.47, 6.02, 36.82], [5.67, 5.09, 36.82], [-0.88, 4.16, 34.64], [-0.81, 6.94, 34.64], [0.47, 6.01, 32.47], [5.66, 5.03, 32.44], [-0.96, 4.16, 30.12], [-0.85, 6.91, 30.39], [0.35, 0.44, 41.24], [3.1, 6.95, 41.05], [4.39, 6.02, 38.98], [6.9, 1.37, 39.01], [0.35, 0.44, 36.82], [3.1, 6.95, 36.82], [4.39, 6.01, 34.62], [6.92, 1.37, 34.67], [0.34, 0.42, 32.47], [3.09, 6.97, 32.42], [4.37, 5.96, 30.27], [6.92, 1.33, 30.31]], "largest_force_eV_per_A": 0.031}, "notes_on_the_results": {"warnings": ["The Fermi level has reached r²SCAN's own conduction band, whose carriers hold it back, so the barriers are less sure. The edges are read just behind the relaxed atoms."]}, "run_times": ["structure search with the learned potential PET-MAD and D3 (88 atoms): 118 s on 16 vCPUs (Intel Xeon).", "r²SCAN+rVV10 potentials and edges of a bulk crystal in our DFT code (8 atoms): 6 s on 16 vCPUs (AMD EPYC).", "HSE06 band edges of a bulk crystal in our DFT code (8 atoms): 16 s on 16 vCPUs (AMD EPYC).", "r²SCAN+rVV10 relaxation of a slab in our DFT code, 3 runs (40 to 88 atoms): 51 to 214 s each on 16 vCPUs (Intel Xeon).", "r²SCAN+rVV10 single point of a slab in our DFT code, 3 runs (40 to 88 atoms): 41 to 279 s each on 16 vCPUs (AMD EPYC, Intel Xeon)."]}